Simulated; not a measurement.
{"material": "P6₃mc BeO(10-10) on Pnma TcP₃(100)", "family": "junctions of semiconductors and insulators", "design": {"substrate": "TcP3", "film": "BeO", "fit": 1}, "method": "One abrupt interface between two stoichiometric slabs in vacuum, at 0 K, with the film strained to the substrate. Indices are on the axes of each space group's standard setting. Each crystal was relaxed beforehand in r²SCAN+rVV10 in VASP. The learned potential PET-MAD ranked its faces and endings, and with D3 chose the arrangement, and but for magnetic metals and some other magnets set the film's thinning and inner displacements and each slab's far face, which DFT holds as they are. r²SCAN+rVV10 in our DFT code (PAW, 480 eV, dipole correction) relaxed up to 6 Å on each side of the interface, and the same atoms of each slab alone, for up to three pairs of endings. The values are those of the pair with the highest work of separation less the cost of its two cuts, which is the potential's less what the bare slabs gain in DFT. Band edges are those of the unstrained bulk crystals in HSE06, plus any spin–orbit shift from r²SCAN in VASP, lined up by the atoms' potentials in each slab's middle, and followed to the interface along any field there.", "check_against_measurements": {"summary": "The valence offsets were compared with published measurements on 103 pairs, whatever face was measured, and the conduction offsets on 40, many of them derived from measured gaps. They were 0.91 and 0.93 eV off (root mean square). Half of the valence offsets were within 0.38 eV, but 19 missed by over 1 eV, and the worst by 3.9 eV. Sorted afterwards, those with a face that is said to be made neutral by a partly filled plane, or with a warning of a field, did no better than predicting no change, and those with a gap of over 6 eV were about 1.2 eV off. The work and the dipole are unchecked. About a fifth of the library was added after this comparison: most of its magnets, ordered alloys and semimetals, every crystal of over 24 atoms, and those with Pr, Nd or a noble gas.", "properties": {"valence offset": {"bar": "missed, with a mean error in a change of 0.92 eV, against a bar of 0.35 and 1.76 for predicting no change", "least_change_taken_as_resolved": "0.95 eV"}, "conduction offset": {"bar": "missed, with a mean error in a change of 0.70 eV, against a bar of 0.35 and 1.42 for predicting no change", "least_change_taken_as_resolved": "0.95 eV"}}}, "warnings": ["Nothing tests whether the two crystals would react, or whether this interface could be grown. Other faces, endings or oxygen contents can give very different values."], "substrate": {"formula": "TcP3", "space_group": "Pnma", "lattice_lengths_A": [15.343, 3.106, 5.129], "face": "(100)", "cells_in_the_ending": 1, "outer_planes_before_relaxing": "P, Tc at 0.9 Å, P at 1.4 Å, P at 3.0 Å", "hse06_gap_eV": 0.95, "r2scan_rvv10_gap_without_spin_orbit_coupling_eV": 0.52, "spin_orbit_coupling_included": true, "bare_ionisation_energy_eV": 5.56, "bare_electron_affinity_eV": 4.61}, "film": {"formula": "BeO", "space_group": "P6_3mc", "lattice_lengths_A": [2.689, 2.689, 4.366], "face": "(10-10)", "cells_in_the_ending": 1, "outer_planes_before_relaxing": "BeO, BeO at 0.8 Å, BeO at 2.3 Å", "note": "The lattice lengths are the unstrained crystal's, and the bare levels the strained film's.", "hse06_gap_eV": 9.59, "r2scan_rvv10_gap_without_spin_orbit_coupling_eV": 8.51, "spin_orbit_coupling_included": false, "bare_ionisation_energy_eV": 8.53, "bare_electron_affinity_eV": -1.07}, "fit": "4 cells of BeO(10-10) on 3 of TcP₃(100), with [1-21-3] along [001], in 47.8 Å² and 184 atoms; the film is strained by +3.8% and −2.0% in the plane and −0.1% along its normal", "values": {"valence_offset_eV": -3.89, "conduction_offset_eV": 4.75, "work_of_separation_J_per_m2": 0.62, "shortest_distance_across_A": 1.85, "interface_dipole_eV": -0.93, "alignment": "straddling (type I), with the lower conduction edge in TcP₃ and the higher valence edge in TcP₃"}, "standard_errors": {}, "definitions": {"valence_offset_eV": "The film's valence edge less the substrate's.", "conduction_offset_eV": "The film's conduction edge less the substrate's.", "work_of_separation_J_per_m2": "The energy to part the interface into two relaxed slabs, with the film still strained.", "shortest_distance_across_A": "The shortest distance between an atom of the substrate and one of the film.", "interface_dipole_eV": "How far joining raises the film's levels against the substrate's, from where a common vacuum level puts them."}, "search": ["the learned potential PET-MAD, with D3's dispersion, relaxed 32 placings, and has a work of separation of 0.82 J/m² for this one", "TcP₃ ends, before relaxing and in one cell of its face, in P, Tc at 0.9 Å, P at 1.4 Å, P at 3.0 Å", "BeO ends, before relaxing and in one cell of its face, in BeO, BeO at 0.8 Å, BeO at 2.3 Å"], "other_endings": [], "bonding": "shortest distance across 1.85 Å (O–P, the film's atom first); contacts within 1.17 times their covalent radii and 0.7 Å of both atoms' shortest: O–P 2.1 per nm² at 1.85 Å, Be–P 4.2 per nm² at 2.09–2.25 Å", "structure": {"cell_A": [[0.0, 5.129, 0.0], [-9.317, 0.0, 0.0], [0.0, 0.0, 51.2]], "symbols": "P Tc P P P P Tc P P Tc P P P P Tc P P Tc P P P P Tc P P Tc P P P P Tc P P Tc P P P P Tc P P Tc P P P P Tc P P Tc P P P P Tc P P Tc P P P P Tc P P Tc P P P P Tc P Be O Be O Be O Be O Be O Be O Be O Be O Be O Be O Be O Be O Be O Be O Be O Be O Be O Be O Be O Be O Be O Be O Be O Be O Be O Be O Be O Be O Be O Be O Be O Be O Be O Be O Be O Be O Be O Be O Be O Be O Be O Be O Be O Be O Be O Be O Be O Be O Be O Be O Be O Be O Be O Be O Be O Be O", "substrate_atoms": 72, "positions_from_the_learned_potential_A": [[-3.89, 2.45, 6.63], [-5.44, 0.88, 7.53], [-3.89, 4.25, 7.85], [-5.44, 1.86, 9.52], [-3.88, 3.37, 9.89], [-5.43, 0.92, 11.52], [-3.88, 4.36, 12.01], [-5.43, 2.68, 12.88], [-3.88, 0.11, 14.21], [-5.43, 1.8, 15.07], [-3.88, 3.48, 15.56], [-5.43, 0.75, 17.18], [-3.88, 4.38, 17.57], [-5.43, 1.64, 19.19], [-3.88, 3.33, 19.68], [-5.43, 5.02, 20.55], [-3.88, 2.45, 21.88], [-5.43, 0.77, 22.74], [-3.87, 4.21, 23.26], [-5.41, 1.79, 24.78], [-3.89, 3.29, 25.32], [-5.47, 0.78, 26.68], [-4.15, 4.15, 27.38], [-5.61, 2.43, 28.0], [-0.79, 2.45, 6.63], [-2.34, 0.88, 7.53], [-0.79, 4.25, 7.85], [-2.33, 1.86, 9.52], [-0.78, 3.37, 9.89], [-2.33, 0.92, 11.52], [-0.78, 4.36, 12.01], [-2.33, 2.68, 12.88], [-0.78, 0.11, 14.21], [-2.33, 1.8, 15.07], [-0.78, 3.48, 15.56], [-2.33, 0.75, 17.18], [-0.78, 4.38, 17.57], [-2.33, 1.64, 19.19], [-0.78, 3.33, 19.68], [-2.33, 5.02, 20.55], [-0.78, 2.45, 21.88], [-2.33, 0.77, 22.74], [-0.79, 4.2, 23.24], [-2.35, 1.7, 25.03], [-0.79, 3.25, 25.27], [-2.34, 0.66, 27.11], [-0.53, 4.25, 27.23], [-2.28, 2.81, 28.03], [-7.0, 2.45, 6.63], [-8.55, 0.88, 7.53], [-7.0, 4.25, 7.85], [-8.54, 1.86, 9.52], [-6.99, 3.37, 9.89], [-8.54, 0.92, 11.52], [-6.99, 4.36, 12.01], [-8.54, 2.68, 12.88], [-6.99, 0.11, 14.21], [-8.54, 1.8, 15.07], [-6.99, 3.48, 15.56], [-8.54, 0.75, 17.18], [-6.99, 4.38, 17.57], [-8.54, 1.64, 19.19], [-6.99, 3.33, 19.68], [-8.54, 5.02, 20.55], [-6.99, 2.45, 21.88], [-8.54, 0.77, 22.74], [-6.98, 4.22, 23.19], [-8.54, 1.79, 24.79], [-6.99, 3.29, 25.16], [-8.47, 0.85, 26.74], [-6.98, 4.25, 27.14], [-8.4, 2.63, 27.96], [-6.08, 3.87, 44.35], [-6.86, 2.6, 44.57], [-5.98, 1.46, 43.94], [-6.88, 0.01, 43.88], [-4.84, 3.35, 42.26], [-5.71, 1.93, 42.29], [-7.15, 2.09, 41.54], [-8.04, 0.65, 41.53], [-6.0, 4.01, 39.98], [-6.88, 2.56, 39.98], [-6.0, 1.44, 39.2], [-6.88, 5.13, 39.19], [-4.83, 3.36, 37.65], [-5.71, 1.92, 37.66], [-7.16, 2.08, 36.87], [-8.05, 0.64, 36.87], [-6.0, 4.01, 35.32], [-6.88, 2.56, 35.33], [-6.0, 1.44, 34.55], [-6.88, 5.13, 34.54], [-4.84, 3.38, 33.0], [-5.7, 1.94, 33.0], [-4.85, 0.8, 32.26], [-5.7, 4.5, 32.21], [-6.02, 4.05, 30.62], [-6.88, 2.58, 30.71], [-6.05, 1.42, 29.95], [-6.86, 0.05, 29.88], [-8.41, 0.03, 44.35], [-9.19, 3.88, 44.57], [-8.31, 2.74, 43.94], [-9.21, 1.29, 43.88], [-7.17, 4.63, 42.26], [-8.04, 3.21, 42.29], [-0.17, 3.37, 41.54], [-1.06, 1.93, 41.53], [-8.33, 0.16, 39.98], [-9.21, 3.85, 39.98], [-8.33, 2.72, 39.2], [-9.21, 1.28, 39.19], [-7.16, 4.65, 37.65], [-8.04, 3.2, 37.66], [-0.18, 3.36, 36.87], [-1.06, 1.92, 36.87], [-8.33, 0.16, 35.32], [-9.21, 3.85, 35.33], [-8.33, 2.72, 34.55], [-9.21, 1.28, 34.54], [-7.16, 4.64, 33.01], [-8.05, 3.2, 33.0], [-7.16, 2.07, 32.26], [-8.03, 0.63, 32.24], [-8.28, 0.13, 30.65], [-9.21, 3.81, 30.68], [-8.38, 2.55, 30.1], [-9.23, 1.22, 30.07], [-1.42, 1.31, 44.35], [-2.2, 0.04, 44.57], [-1.32, 4.02, 43.94], [-2.22, 2.58, 43.88], [-0.18, 0.79, 42.26], [-1.05, 4.5, 42.29], [-2.49, 4.66, 41.54], [-3.39, 3.21, 41.53], [-1.34, 1.44, 39.98], [-2.22, 5.13, 39.98], [-1.34, 4.0, 39.2], [-2.22, 2.56, 39.19], [-0.18, 0.8, 37.65], [-1.06, 4.49, 37.66], [-2.5, 4.65, 36.87], [-3.39, 3.2, 36.87], [-1.34, 1.44, 35.32], [-2.22, 5.13, 35.33], [-1.34, 4.0, 34.55], [-2.22, 2.56, 34.54], [-0.16, 0.8, 33.01], [-1.06, 4.49, 32.99], [-0.18, 3.35, 32.27], [-1.08, 1.93, 32.23], [-1.29, 1.4, 30.69], [-2.21, 0.02, 30.62], [-1.29, 4.01, 30.01], [-2.2, 2.61, 29.8], [-3.75, 2.59, 44.35], [-4.53, 1.32, 44.57], [-3.65, 0.17, 43.94], [-4.55, 3.86, 43.88], [-2.51, 2.07, 42.26], [-3.38, 0.65, 42.29], [-4.82, 0.81, 41.54], [-5.72, 4.49, 41.53], [-3.67, 2.72, 39.98], [-4.55, 1.28, 39.98], [-3.67, 0.16, 39.2], [-4.55, 3.85, 39.19], [-2.51, 2.08, 37.65], [-3.38, 0.64, 37.66], [-4.83, 0.8, 36.87], [-5.72, 4.49, 36.87], [-3.67, 2.72, 35.32], [-4.55, 1.28, 35.33], [-3.67, 0.16, 34.55], [-4.55, 3.85, 34.54], [-2.51, 2.08, 33.01], [-3.38, 0.64, 32.98], [-2.5, 4.63, 32.28], [-3.37, 3.22, 32.19], [-3.73, 2.78, 30.65], [-4.53, 1.35, 30.66], [-3.71, 0.12, 30.16], [-4.5, 3.98, 29.92]], "relaxed_positions_A": [[-3.89, 2.45, 6.63], [-5.44, 0.88, 7.53], [-3.89, 4.25, 7.85], [-5.44, 1.86, 9.52], [-3.88, 3.37, 9.89], [-5.43, 0.92, 11.52], [-3.88, 4.36, 12.01], [-5.43, 2.68, 12.88], [-3.88, 0.11, 14.21], [-5.43, 1.8, 15.07], [-3.88, 3.48, 15.56], [-5.43, 0.75, 17.18], [-3.88, 4.38, 17.57], [-5.43, 1.64, 19.19], [-3.88, 3.33, 19.68], [-5.43, 5.02, 20.55], [-3.88, 2.45, 21.88], [-5.43, 0.77, 22.74], [-3.87, 4.21, 23.27], [-5.42, 1.8, 24.79], [-3.89, 3.3, 25.32], [-5.46, 0.81, 26.71], [-4.17, 4.17, 27.42], [-5.61, 2.45, 28.03], [-0.79, 2.45, 6.63], [-2.34, 0.88, 7.53], [-0.79, 4.25, 7.85], [-2.33, 1.86, 9.52], [-0.78, 3.37, 9.89], [-2.33, 0.92, 11.52], [-0.78, 4.36, 12.01], [-2.33, 2.68, 12.88], [-0.78, 0.11, 14.21], [-2.33, 1.8, 15.07], [-0.78, 3.48, 15.56], [-2.33, 0.75, 17.18], [-0.78, 4.38, 17.57], [-2.33, 1.64, 19.19], [-0.78, 3.33, 19.68], [-2.33, 5.02, 20.55], [-0.78, 2.45, 21.88], [-2.33, 0.77, 22.74], [-0.79, 4.21, 23.26], [-2.35, 1.73, 25.02], [-0.79, 3.27, 25.3], [-2.33, 0.71, 27.1], [-0.48, 4.29, 27.29], [-2.28, 2.86, 28.03], [-7.0, 2.45, 6.63], [-8.55, 0.88, 7.53], [-7.0, 4.25, 7.85], [-8.54, 1.86, 9.52], [-6.99, 3.37, 9.89], [-8.54, 0.92, 11.52], [-6.99, 4.36, 12.01], [-8.54, 2.68, 12.88], [-6.99, 0.11, 14.21], [-8.54, 1.8, 15.07], [-6.99, 3.48, 15.56], [-8.54, 0.75, 17.18], [-6.99, 4.38, 17.57], [-8.54, 1.64, 19.19], [-6.99, 3.33, 19.68], [-8.54, 5.02, 20.55], [-6.99, 2.45, 21.88], [-8.54, 0.77, 22.74], [-6.98, 4.22, 23.2], [-8.53, 1.82, 24.79], [-6.98, 3.31, 25.17], [-8.43, 0.89, 26.73], [-6.98, 4.29, 27.17], [-8.38, 2.64, 27.99], [-6.1, 3.84, 44.39], [-6.88, 2.57, 44.61], [-6.01, 1.43, 43.98], [-6.91, -0.02, 43.92], [-4.87, 3.32, 42.29], [-5.73, 1.9, 42.33], [-7.18, 2.06, 41.58], [-8.07, 0.62, 41.56], [-6.03, 3.98, 40.02], [-6.9, 2.53, 40.02], [-6.02, 1.41, 39.24], [-6.91, 5.1, 39.23], [-4.86, 3.33, 37.69], [-5.74, 1.89, 37.7], [-7.19, 2.05, 36.91], [-8.07, 0.61, 36.91], [-6.03, 3.98, 35.36], [-6.9, 2.53, 35.37], [-6.02, 1.41, 34.59], [-6.91, 5.1, 34.58], [-4.87, 3.34, 33.02], [-5.74, 1.9, 33.05], [-4.88, 0.78, 32.28], [-5.74, 4.47, 32.25], [-6.05, 4.01, 30.63], [-6.92, 2.53, 30.75], [-6.08, 1.39, 29.95], [-6.89, 0.0, 29.9], [-8.43, -0.0, 44.39], [-9.21, 3.85, 44.61], [-8.34, 2.71, 43.98], [-9.24, 1.26, 43.92], [-7.2, 4.6, 42.29], [-8.06, 3.18, 42.33], [-0.19, 3.34, 41.58], [-1.08, 1.9, 41.56], [-8.35, 0.13, 40.02], [-9.23, 3.82, 40.02], [-8.35, 2.69, 39.24], [-9.24, 1.25, 39.23], [-7.19, 4.62, 37.69], [-8.07, 3.17, 37.7], [-0.2, 3.33, 36.91], [-1.08, 1.89, 36.91], [-8.35, 0.13, 35.36], [-9.23, 3.82, 35.37], [-8.35, 2.69, 34.59], [-9.24, 1.25, 34.58], [-7.19, 4.61, 33.03], [-8.08, 3.16, 33.05], [-7.19, 2.03, 32.27], [-8.06, 0.59, 32.28], [-8.32, 0.07, 30.65], [-9.25, 3.75, 30.71], [-8.42, 2.48, 30.08], [-9.28, 1.15, 30.09], [-1.44, 1.28, 44.39], [-2.22, 0.01, 44.61], [-1.35, 3.99, 43.98], [-2.25, 2.55, 43.92], [-0.21, 0.76, 42.29], [-1.08, 4.47, 42.33], [-2.52, 4.63, 41.58], [-3.41, 3.18, 41.56], [-1.37, 1.41, 40.02], [-2.25, 5.1, 40.02], [-1.37, 3.97, 39.24], [-2.25, 2.53, 39.23], [-0.2, 0.77, 37.69], [-1.08, 4.46, 37.7], [-2.53, 4.62, 36.91], [-3.41, 3.17, 36.91], [-1.37, 1.41, 35.36], [-2.25, 5.1, 35.37], [-1.37, 3.97, 34.59], [-2.25, 2.53, 34.58], [-0.19, 0.77, 33.02], [-1.09, 4.45, 33.04], [-0.2, 3.31, 32.28], [-1.12, 1.89, 32.26], [-1.34, 1.36, 30.7], [-2.25, -0.03, 30.69], [-1.34, 3.95, 30.05], [-2.24, 2.57, 29.86], [-3.77, 2.56, 44.39], [-4.55, 1.29, 44.61], [-3.68, 0.14, 43.98], [-4.58, 3.83, 43.92], [-2.54, 2.04, 42.29], [-3.41, 0.62, 42.33], [-4.85, 0.78, 41.58], [-5.74, 4.46, 41.56], [-3.7, 2.69, 40.02], [-4.58, 1.25, 40.02], [-3.7, 0.13, 39.24], [-4.58, 3.82, 39.23], [-2.53, 2.05, 37.69], [-3.41, 0.61, 37.7], [-4.86, 0.77, 36.91], [-5.74, 4.46, 36.91], [-3.7, 2.69, 35.36], [-4.58, 1.25, 35.37], [-3.7, 0.13, 34.59], [-4.58, 3.82, 34.58], [-2.54, 2.05, 33.03], [-3.42, 0.61, 33.03], [-2.53, 4.6, 32.3], [-3.4, 3.18, 32.23], [-3.74, 2.74, 30.66], [-4.56, 1.31, 30.71], [-3.74, 0.1, 30.17], [-4.53, 3.95, 29.98]], "largest_force_eV_per_A": 0.031}, "run_times": ["structure search with the learned potential PET-MAD and D3 (184 atoms): 350 s on 16 vCPUs (AMD EPYC).", "r²SCAN+rVV10 potentials and edges of a bulk crystal in our DFT code, 2 runs (4 to 16 atoms): 3 to 4 s each on 16 vCPUs (AMD EPYC).", "HSE06 band edges of a bulk crystal in our DFT code, 2 runs (4 to 16 atoms): 4 to 11 s each on 16 vCPUs (AMD EPYC).", "r²SCAN+rVV10 relaxation of a slab in our DFT code, 3 runs (72 to 184 atoms): 40 to 322 s each on 16 vCPUs (AMD EPYC).", "r²SCAN+rVV10 single point of a slab in our DFT code, 3 runs (72 to 184 atoms): 21 to 114 s each on 16 vCPUs (AMD EPYC)."]}